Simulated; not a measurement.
{"formula": "Ca2Au3InGe4", "space_group": "P-4m2", "property": "plasma frequency and Fermi velocity", "method": {"name": "r²SCAN", "program": "The DFT code and BoltzTraP2 26.3.1", "known_error": "In our tests on 28 metals, its plasma frequencies missed the measured ones by 13% in the median and were mostly too high, most of all in the magnets Fe and FeSn, at 1.7 and 2.6 times the measured."}, "notes": ["BoltzTraP2 interpolated the bands from 1536 irreducible k-points. The sums over the Fermi surface are at 300 K, without spin–orbit coupling. The plasma frequency is Drude's, unscreened. All electrons are taken to have one mean free path λ, which isn't calculated. Correlations that make electrons heavier are left out."], "values": {"plasma_frequency_eV": 4.2, "rms_fermi_velocity_1e5_m_per_s": 7.69, "resistivity_times_mean_free_path_1e-16_ohm_m2": 22.6, "lowest_plasma_frequency_eV": 2.89, "highest_plasma_frequency_eV": 4.72, "resistivity_times_mean_free_path_along_best_axis_1e-16_ohm_m2": 18.6, "resistivity_times_mean_free_path_along_worst_axis_1e-16_ohm_m2": 39.7}, "structure": {"cell": {"a": 4.295, "c": 11.438}, "sites": [["Ca", "2g", 0, 0.5, 0.2566], ["Au", "1a", 0, 0, 0], ["Au", "2g", 0, 0.5, 0.6367], ["In", "1b", 0.5, 0.5, 0], ["Ge", "1c", 0.5, 0.5, 0.5], ["Ge", "1d", 0, 0, 0.5], ["Ge", "2g", 0, 0.5, 0.853]], "relaxed_in": "r²SCAN", "starting_structure": "a guess, made by putting other elements into a known structure and scaling its cell"}, "ground_state": {"method": "r²SCAN", "program": "dft", "energy_above_hull_meV_per_atom": 96, "magnetic_order": "none"}, "notes_on_the_results": {"notes": ["The plasma frequency is 4.72 eV in the ab plane and 2.89 along c, with a root mean square of 4.20. On their own k-mesh, these sums have 0.24 states per eV and atom at the Fermi level.", "The resistivity times λ is 18.6 × 10⁻¹⁶ Ω m² in the ab plane and 39.7 along c, with a harmonic mean of 22.6."]}, "run_times": {"this_property": ["r²SCAN single point with band energies (10 atoms, 200 k-points, bands at 50 k-points): 33 s on 4 vCPUs (AMD EPYC).", "r²SCAN single point with band energies, 8 runs (10 atoms, 200 k-points): from 14 s (bands at 105 k-points) to 62 s (bands at 1,536 k-points) on 16 vCPUs (AMD EPYC), summing to 4.9 min.", "BoltzTraP2, band interpolation and Boltzmann transport, 5 runs (10 atoms, 4 bands): from 5 s (50 irreducible k-points) to 16 s (1,536 irreducible k-points) on 4 vCPUs (Intel Xeon), summing to 40 s.", "Together these used 83 vCPU-minutes."]}}